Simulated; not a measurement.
{"material": "amorphous Si₃₄Y₂₈Ta₂₇Al₁₁ oxide", "family": "silicate, aluminate and oxynitride glasses", "design": {"Al": 11, "Mg": 0, "Sr": 0, "La": 0, "Y": 28, "Sc": 0, "Ta": 27, "Ti": 0, "nitrogen": 0}, "nominal_atomic_percent": {"Si": 11.56, "Y": 9.52, "Ta": 9.18, "Al": 3.74, "O": 65.99}, "method": "One small cell of this glass, which a learned potential quenched from the melt. r²SCAN in the DFT code relaxed the atoms without spin, in a cell whose volume the potential had set, and HSE06 was run on the result. A gap lies between a cell's highest filled and lowest empty levels at Γ, so tail and defect states count. The formation energy is from the elements' crystals and O₂ and N₂ molecules, with no correction. The quench is many orders of magnitude faster than any real melt's, and the glass has no hydrogen or pores, so a deposited film may be denser or lighter. This composition may crystallise or unmix when it is really melted.", "check_against_measurements": "None of these values has been checked against measurements.", "atoms_in_the_cell": {"Al": 3, "O": 52, "Si": 9, "Ta": 7, "Y": 8}, "shows_crystalline_order": false, "formation_energy_ev_per_atom": -3.212, "r2scan_gap_ev": 4.407, "hse06_gap_ev": 5.514, "relaxation": {"converged": true, "steps": 8, "energy_change_ev": -0.217, "largest_force_left_ev_per_angstrom": 0.059}, "structure_from_the_learned_potential": {"cubic_cell_side_angstrom": 10.339, "positions_angstrom": {"Al": [[3.273, 8.44, 3.314], [6.74, 8.684, 3.194], [5.259, 4.804, 5.369]], "O": [[7.411, 6.906, 7.094], [0.174, 2.812, 7.258], [10.237, 1.602, 1.113], [7.222, 8.473, 5.013], [2.698, 8.337, 5.1], [5.374, 8.584, 6.969], [10.319, 7.374, 3.701], [6.071, 0.827, 6.066], [5.482, 0.419, 8.366], [9.137, 7.635, 9.058], [1.678, 6.169, 8.8], [4.206, 5.396, 9.856], [6.484, 4.526, 3.953], [9.503, 5.399, 7.629], [2.064, 8.561, 7.923], [0.488, 5.962, 1.497], [8.117, 0.421, 10.207], [1.199, 4.858, 3.659], [4.544, 7.734, 0.28], [5.334, 6.588, 5.4], [3.532, 0.125, 6.493], [2.701, 9.167, 1.693], [1.796, 2.698, 4.976], [9.732, 10.311, 7.864], [9.52, 3.068, 4.24], [3.673, 4.559, 4.684], [1.202, 0.305, 9.589], [9.911, 7.912, 6.737], [6.108, 3.403, 6.137], [7.89, 2.473, 8.242], [0.04, 3.86, 9.839], [2.998, 0.001, 3.855], [5.302, 0.28, 0.841], [8.171, 4.996, 1.824], [2.637, 1.36, 1.55], [7.617, 8.904, 1.453], [7.211, 6.987, 2.932], [2.581, 3.669, 8.534], [4.386, 5.2, 7.263], [8.004, 2.221, 2.165], [6.825, 6.77, 10.076], [7.582, 10.303, 3.403], [5.131, 3.165, 8.825], [1.637, 5.122, 6.256], [4.979, 8.991, 3.102], [2.537, 6.915, 2.76], [5.512, 5.483, 1.67], [0.597, 8.516, 0.241], [0.987, 0.141, 5.498], [5.207, 1.8, 3.281], [10.161, 9.928, 2.456], [8.846, 0.919, 5.448]], "Si": [[5.076, 10.186, 6.887], [2.128, 4.286, 4.923], [8.948, 6.895, 7.588], [6.376, 7.594, 6.06], [4.049, 4.343, 8.596], [6.822, 5.439, 2.662], [2.517, 9.977, 5.337], [5.372, 6.315, 0.276], [1.006, 6.364, 3.017]], "Ta": [[1.271, 0.065, 1.139], [8.502, 0.465, 1.726], [4.261, 0.593, 2.326], [0.039, 2.01, 5.551], [6.244, 2.223, 7.625], [0.388, 8.961, 8.597], [0.815, 4.542, 8.277]], "Y": [[2.373, 7.126, 0.391], [9.462, 9.115, 4.85], [9.86, 3.672, 2.025], [6.286, 9.224, 9.97], [8.796, 7.047, 0.972], [9.707, 1.739, 9.176], [2.965, 6.873, 6.799], [7.126, 2.164, 4.276]]}}, "structure_relaxed_by_dft": {"cubic_cell_side_angstrom": 10.339, "positions_angstrom": {"Al": [[3.262, 8.454, 3.297], [6.738, 8.68, 3.154], [5.266, 4.801, 5.296]], "O": [[7.462, 6.953, 7.087], [0.166, 2.774, 7.29], [10.213, 1.597, 1.119], [7.309, 8.448, 4.952], [2.711, 8.319, 5.103], [5.454, 8.617, 6.88], [0.057, 7.353, 3.741], [6.087, 0.884, 6.051], [5.489, 0.435, 8.351], [9.17, 7.624, 9.056], [1.574, 6.173, 8.798], [4.168, 5.467, 9.862], [6.482, 4.476, 3.907], [9.485, 5.371, 7.659], [2.097, 8.586, 7.979], [0.497, 5.978, 1.496], [8.109, 0.438, 10.222], [1.199, 4.819, 3.633], [4.556, 7.758, 0.336], [5.447, 6.558, 5.344], [3.586, 0.14, 6.454], [2.665, 9.155, 1.673], [1.79, 2.646, 4.941], [9.735, 10.288, 7.861], [9.528, 3.122, 4.359], [3.646, 4.579, 4.688], [1.182, 0.314, 9.605], [10.016, 7.866, 6.762], [6.078, 3.441, 6.156], [7.867, 2.468, 8.179], [0.023, 3.827, 9.848], [2.964, 10.322, 3.834], [5.331, 0.313, 0.899], [8.193, 4.986, 1.82], [2.613, 1.365, 1.567], [7.623, 8.912, 1.447], [7.186, 6.965, 2.866], [2.569, 3.717, 8.589], [4.301, 5.286, 7.279], [8.054, 2.248, 2.246], [6.812, 6.803, 10.077], [7.472, 0.01, 3.348], [5.149, 3.265, 8.813], [1.576, 5.031, 6.253], [4.967, 9.003, 3.101], [2.568, 6.895, 2.751], [5.527, 5.436, 1.631], [0.568, 8.534, 0.26], [1.012, 0.11, 5.525], [5.153, 1.813, 3.309], [10.134, 9.942, 2.497], [8.897, 0.86, 5.382]], "Si": [[5.125, 10.202, 6.858], [2.112, 4.236, 4.911], [8.993, 6.884, 7.591], [6.444, 7.594, 6.012], [4.019, 4.413, 8.604], [6.82, 5.405, 2.633], [2.541, 9.958, 5.341], [5.368, 6.339, 0.29], [1.042, 6.34, 3.008]], "Ta": [[1.258, 0.071, 1.139], [8.497, 0.475, 1.745], [4.244, 0.609, 2.346], [0.044, 1.997, 5.574], [6.203, 2.267, 7.628], [0.387, 8.95, 8.612], [0.783, 4.5, 8.292]], "Y": [[2.363, 7.141, 0.387], [9.53, 9.094, 4.859], [9.867, 3.641, 2.083], [6.287, 9.247, 9.999], [8.778, 7.036, 0.957], [9.664, 1.707, 9.189], [2.781, 6.824, 6.808], [7.143, 2.124, 4.296]]}}, "run_times": ["a learned potential's quench at 7 K/ps in LAMMPS, 4 melts to a run, 4 runs (400 to 402 atoms): 4,019 to 4,699 s each on 4 vCPUs (AMD EPYC).", "a learned potential's quench of 6 small cells in LAMMPS (79 atoms): 292 s on 4 vCPUs (AMD EPYC).", "r²SCAN relaxation, 6 runs (79 to 82 atoms): 49 to 76 s each on 16 vCPUs (AMD EPYC, Intel Xeon).", "r²SCAN single point, 6 runs (79 to 82 atoms): 7 to 12 s each on 16 vCPUs (AMD EPYC).", "HSE06 single point, 6 runs (79 to 82 atoms): 16 to 39 s each on 16 vCPUs (AMD EPYC, Intel Xeon)."]}